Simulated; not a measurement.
{"series": "Pairs of O on a site of C with a defect on a site of C in 4H-SiC, at the charge +2", "what_changes": "the partner", "about": "These values are gathered from the members' own records, and the series may have further members that aren't given here. A pair of members is compared in the methods that have both. The methods disagree on it if two put it in opposite orders, each by more than any stated margin, and it's otherwise too close to tell if one is within that margin. Signs are counted likewise. A percentage is null where the mean size is within the margin. Agreement between methods doesn't show that they're right.", "quantities": [{"quantity": "the relaxation volume with the Fermi level tied to the conduction band's edge, in Å³", "methods_and_checks": ["Plane-wave PAW DFT, from supercells' stresses, with each method on its own lattice. Against measurements, and as a share of their mean size, HSE06 missed the volumes of 12 dopants in Si, Ge, GaAs and diamond by 20% on average, the pressure shifts of 16 levels in Si, Ge, GaAs and InP by 19%, and the traceless dipoles of 6 defects in Si and diamond by 26%, with every clear sign right. Most of those levels' shifts are largely the band's own. No other host was checked, and so no oxide or nitride."], "members": [{"member": "N on a site of C", "note": "In the search this pair lay above its separated parts at every Fermi level, so it isn't bound, and would last only while they can't move.", "HSE06": -0.4, "DD-r²SCAN": -0.2, "r²SCAN": -0.1}, {"member": "O on a site of C", "HSE06": 1.9, "DD-r²SCAN": 2.0, "r²SCAN": 2.2}, {"member": "S on a site of C", "HSE06": 11.2, "DD-r²SCAN": 11.4, "r²SCAN": 11.7}, {"member": "Si on a site of C", "HSE06": 15.6, "DD-r²SCAN": 16.0, "r²SCAN": 16.2}, {"member": "a vacancy of C", "HSE06": -1.0, "DD-r²SCAN": -0.7, "r²SCAN": -0.6}], "agreement": {"margin": 0.7, "all methods": {"on_each_member's_sign": {"agree": 3, "disagree": 0, "too_close_to_tell": 2}, "on_each_pair's_order": {"agree": 9, "disagree": 0, "too_close_to_tell": 1}}, "DD-r²SCAN against HSE06": {"on_each_member's_sign": {"agree": 3, "disagree": 0, "too_close_to_tell": 2}, "on_each_pair's_order": {"agree": 9, "disagree": 0, "too_close_to_tell": 1}, "mean_difference": 0.24, "mean_absolute_difference_as_percent_of_the_mean_size": 4.0, "mean_absolute_difference_in_changes_between_members_as_percent_of_their_mean_size": 1.6}, "r²SCAN against HSE06": {"on_each_member's_sign": {"agree": 3, "disagree": 0, "too_close_to_tell": 2}, "on_each_pair's_order": {"agree": 9, "disagree": 0, "too_close_to_tell": 1}, "mean_difference": 0.42, "mean_absolute_difference_as_percent_of_the_mean_size": 7.0, "mean_absolute_difference_in_changes_between_members_as_percent_of_their_mean_size": 1.8}}}]}